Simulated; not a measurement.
{"title": "Ordered monolayers of R–PO(OH)₂ (R = 1H,1H,2H,2H-perfluorohexyl) on bare GaN(10-10)", "method": "Plane-wave PAW DFT in VASP 6.6.1, at 0 K with no vibrations. rev-vdW-DF2 relaxed the structures, and r²SCAN+rVV10, optB88-vdW and BEEF-vdW are single points on those. The three vdW-DFs use VASP's recommended PAW datasets at 500 eV, and r²SCAN+rVV10 harder ones at 600 eV. The single points have real-space projectors, a dipole correction and on a metal a finer mesh of k-points than the relaxations. Smearing is Gaussian, of 0.15 eV on a metal and otherwise 0.03, and energies are extrapolated to none. At each density, rigid molecules with extended chains were packed from random starts, the learned potential PET-MAD-S with D3 relaxed and varied the best of those, and DFT relaxed the lowest few. The free molecule is the lowest of up to four conformers, with its chain extended. A second search on the potential began from the lowest arrangements of the heads and their protons that it had found with ethyl tails.", "known_errors": "This kind of calculation missed our marks against measured monolayers, each of which was compared at its measured density, or else at the one with the lowest energy per molecule. For 33 layers the change of work function was off by 0.5 to 0.6 eV (69 to 87%, by the functional), mostly too negative, which is about as poor as guessing one value. Only 8 of those were measured from a clean face, and there rev-vdW-DF2 was off by 0.4 eV (56%). The tilts of 22 were off by 23° (109%), mostly too large. The thicknesses of 13 were off by 18%, and the densities of 18 by 19%, both mostly too small. The energies are unchecked. A second, harder search of 55 random layers found a packing over 0.1 eV lower for 3 of them, by up to 0.3 eV (16%). It moved their changes of work function, which depend strongly on the packing, by about 0.14 eV (12%) on average, and by up to 1.6 eV. Finer k-points moved 16 layers' energies by at most 0.02 eV (0.3% on average). The layer is a perfect crystal with at most three molecules in its cell, on a flat face. So small a cell can space the heads unevenly, which overstates a layer's crowding. A real layer has disordered chains, domains and pinholes, and may rebuild the face, as thiolates do on Cu, Ag and Au by binding adatoms. The search started from the stated form of the head, with acidic protons free to move, so another form may be lower. No barrier to forming the layer, or to its falling apart, was calculated. The energies leave out the entropy that a gas loses on binding, and any solvent, so they don't by themselves say which density forms. ", "face": {"name": "bare GaN(10-10)", "made": "The slab was cut from the bulk crystal, with 4 bilayers and a bare, relaxed back. The lowest 2 are held. It keeps the lattice constants of r²SCAN+rVV10, and was relaxed again in each layer's own cell."}, "molecule": {"formula": "C₆H₆F₉O₃P", "smiles": "OP(=O)(O)CCC(F)(F)C(F)(F)C(F)(F)C(F)(F)F", "R": "1H,1H,2H,2H-perfluorohexyl"}, "equation": "R–PO(OH)₂ → RPO₃H* + H*", "notation": "* marks what is on the face, and a negative energy is downhill from the clean face and the gas. The H* is on one of the face's anions. A tilt is from the face's normal, and the thickness runs from the clean face's highest atom to each molecule's highest, both other than H, and is averaged over the cell's molecules. The change of work function is that of the vacuum level over the face, against that under the slab. It leaves out band bending.", "layers": [{"molecules_per_nm²": 3.04, "area_per_molecule_Å²": 32.9, "molecules_in_the_cell": 1, "k_points": "3×3", "energy_of_the_equation_per_molecule_eV": {"rev-vdW-DF2": -5.58, "r²SCAN+rVV10": -6.08, "optB88-vdW": -5.97, "BEEF-vdW": -5.33}, "energy_per_area_in_rev-vdW-DF2_eV_per_nm²": -17.0, "change_of_work_function_eV": {"rev-vdW-DF2": 2.29, "r²SCAN+rVV10": 2.44, "optB88-vdW": 2.33, "BEEF-vdW": 2.5}, "tilt_of_each_tail_degrees": [39], "thickness_Å": 10.2, "gauche_bonds_within_the_cell's_tails": 0, "each_molecule's_bonds_to_the_face_Å": ["O–Ga 1.84, O–Ga 1.85"], "packings_relaxed_with_the_potential": 240, "DFT's_other_packings_above_it_eV_per_molecule": [0.0, 0.02, 0.03], "notes_on_the_results": {"doubts": ["Protons moved as it relaxed. In each cell the molecules have given 2 to the face, where by the equation they give 1. The values are of the relaxed structure."]}}, {"molecules_per_nm²": 2.43, "area_per_molecule_Å²": 41.1, "molecules_in_the_cell": 2, "k_points": "1×3", "energy_of_the_equation_per_molecule_eV": {"rev-vdW-DF2": -5.46, "r²SCAN+rVV10": -5.97, "optB88-vdW": -5.88, "BEEF-vdW": -5.18}, "energy_per_area_in_rev-vdW-DF2_eV_per_nm²": -13.3, "change_of_work_function_eV": {"rev-vdW-DF2": 1.14, "r²SCAN+rVV10": 1.26, "optB88-vdW": 1.16, "BEEF-vdW": 1.3}, "tilt_of_each_tail_degrees": [47, 80], "thickness_Å": 8.0, "gauche_bonds_within_the_cell's_tails": 0, "each_molecule's_bonds_to_the_face_Å": ["O–Ga 1.85, O–Ga 1.86", "O–Ga 1.85, O–Ga 1.86"], "packings_relaxed_with_the_potential": 479, "DFT's_other_packings_above_it_eV_per_molecule": [0.02, 0.1], "notes_on_the_results": {"doubts": ["Protons moved as it relaxed. In each cell the molecules have given 4 to the face, where by the equation they give 2. The values are of the relaxed structure."]}}, {"molecules_per_nm²": 2.03, "area_per_molecule_Å²": 49.3, "molecules_in_the_cell": 1, "k_points": "2×3", "energy_of_the_equation_per_molecule_eV": {"rev-vdW-DF2": -5.58, "r²SCAN+rVV10": -6.1, "optB88-vdW": -5.98, "BEEF-vdW": -5.3}, "energy_per_area_in_rev-vdW-DF2_eV_per_nm²": -11.3, "change_of_work_function_eV": {"rev-vdW-DF2": 1.08, "r²SCAN+rVV10": 1.17, "optB88-vdW": 1.09, "BEEF-vdW": 1.21}, "tilt_of_each_tail_degrees": [71], "thickness_Å": 7.5, "gauche_bonds_within_the_cell's_tails": 0, "each_molecule's_bonds_to_the_face_Å": ["O–Ga 1.85, O–Ga 1.85"], "packings_relaxed_with_the_potential": 236, "DFT's_other_packings_above_it_eV_per_molecule": [0.01, 0.04, 0.1], "notes_on_the_results": {"doubts": ["Protons moved as it relaxed. In each cell the molecules have given 2 to the face, where by the equation they give 1. The values are of the relaxed structure."]}}], "between_the_densities": {"molecules_per_nm²_with_the_lowest_energy_per_molecule": {"rev-vdW-DF2": 2.03, "r²SCAN+rVV10": 2.03, "optB88-vdW": 2.03, "BEEF-vdW": 3.04}, "one_density_is_within_0.05_eV_of_the_lowest_in_every_method": true, "energy_of_each_added_molecule_eV": {"from 2.03 to 2.43 per nm²": {"rev-vdW-DF2": -4.9, "r²SCAN+rVV10": -5.3, "optB88-vdW": -5.4, "BEEF-vdW": -4.6}, "from 2.43 to 3.04 per nm²": {"rev-vdW-DF2": -6.1, "r²SCAN+rVV10": -6.5, "optB88-vdW": -6.4, "BEEF-vdW": -5.9}}, "note": "An added molecule's energy is a small difference between two layers, which magnifies their errors several times."}, "structure_of_one_layer": {"molecules_per_nm²": 3.04, "cell_Å": [[5.584, 3.032, 0.0], [-2.469, 4.547, 0.0], [0.0, 0.0, 42.0]], "atoms_Å": ["Ga 4.11 2.42 1.25 held", "N 3.26 3.99 1.00 held", "Ga -1.23 2.26 1.80 held", "N -2.16 3.97 1.88 held", "Ga -0.01 0.02 3.78 held", "N -0.94 1.72 3.73 held", "Ga 0.16 3.03 4.62 held", "N -0.77 4.75 4.65 held", "Ga -1.07 5.32 6.51", "N 0.47 2.49 6.49", "Ga -1.23 2.27 7.39", "N -2.16 3.99 7.41", "Ga -2.47 4.55 9.25", "N -0.92 1.71 9.22", "Ga 0.13 3.01 10.21", "N -0.77 4.72 10.17", "Ga 1.32 0.90 1.25 held", "N 0.46 2.48 1.00 held", "Ga 1.56 3.78 1.80 held", "N 0.64 5.49 1.88 held", "Ga 2.78 1.54 3.78 held", "N 1.86 3.24 3.73 held", "Ga 2.95 4.55 4.62 held", "N 2.02 6.26 4.65 held", "Ga 1.71 6.82 6.51", "N 3.24 3.99 6.49", "Ga 1.55 3.79 7.45", "N 0.62 5.51 7.47", "Ga 0.31 6.08 9.33", "N 1.85 3.24 9.33", "Ga 2.98 4.56 10.19", "N 2.04 6.25 10.16", "O 0.16 2.43 11.97", "P -0.71 1.29 12.63", "O -0.02 -0.04 12.56", "O -2.14 1.22 11.95", "C -1.06 1.90 14.29", "C -2.23 1.14 14.94", "C -2.54 1.72 16.31", "F -1.45 1.57 17.14", "F -2.78 3.08 16.20", "C -3.78 1.08 17.00", "F -4.89 1.42 16.26", "F -3.65 -0.29 16.94", "C -4.01 1.48 18.49", "F -3.00 0.96 19.24", "F -3.99 2.85 18.58", "C -5.35 1.00 19.13", "F -5.39 1.43 20.41", "F -6.43 1.49 18.48", "F -5.42 -0.35 19.13", "H -1.08 -1.01 11.15", "H -0.14 1.81 14.89", "H -1.31 2.96 14.17", "H -3.13 1.22 14.32", "H -1.99 0.07 15.07", "H -1.03 4.92 11.16"]}, "run_times": ["rev-vdW-DF2 relaxation of a molecule in VASP, with the learned potential PET-MAD-S choosing the steps, 4 runs (25 atoms): 534 to 1,368 s each on 32 vCPUs (AMD EPYC, Intel Xeon).", "single points of a molecule in VASP, in rev-vdW-DF2, optB88-vdW, BEEF-vdW (25 atoms): 725 s on 32 vCPUs (AMD EPYC).", "single points of a molecule in VASP, in r²SCAN+rVV10 (25 atoms): 370 s on 32 vCPUs (AMD EPYC).", "search over packings with the learned potential PET-MAD-S and D3, 20 runs (45 to 73 atoms): 192 to 494 s each on 16 vCPUs (AMD EPYC, Intel Xeon).", "rev-vdW-DF2 relaxation in VASP, with the learned potential PET-MAD-S choosing the steps, 14 runs (57 to 130 atoms): 296 to 2,731 s each on 32 vCPUs (AMD EPYC, Intel Xeon).", "rev-vdW-DF2 relaxation in VASP, with the learned potential PET-MAD-S choosing the steps, 5 runs (32 to 48 atoms): 411 to 1,290 s each on 16 vCPUs (AMD EPYC, Intel Xeon).", "single points in VASP, in rev-vdW-DF2, optB88-vdW, BEEF-vdW, 4 runs (57 to 130 atoms): 426 to 2,887 s each on 32 vCPUs (AMD EPYC).", "single points in VASP, in r²SCAN+rVV10, 6 runs (32 to 130 atoms): 812 to 6,251 s each on 32 vCPUs (AMD EPYC, Intel Xeon).", "single points in VASP, in rev-vdW-DF2, with spin, 3 runs (57 to 130 atoms): 409 to 1,764 s each on 32 vCPUs (AMD EPYC, Intel Xeon).", "single points in VASP, in rev-vdW-DF2, optB88-vdW, BEEF-vdW, 2 runs (32 to 48 atoms): 647 to 1,354 s each on 16 vCPUs (AMD EPYC).", "search over packings with the learned potential PET-MAD-S and D3, 10 runs (106 to 130 atoms): 701 to 1,612 s each on 32 vCPUs (AMD EPYC, Intel Xeon)."]}